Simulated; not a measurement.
{"film": "amorphous In–Zn oxide (In:Zn = 5:1)", "defect": "one added O", "series": "Added O atoms in amorphous In–Zn oxide (In:Zn = 5:1), from site to site", "method": "Plane-wave PAW DFT in our DFT code, at the one k-point (¼, ¼, ¼) and at the film's own fixed lattice. r²SCAN found the structures, with the middle of a smooth cutoff at 330 eV in the searches and then at 540 eV. HSE06, DD-PBE0 and HISS are single points at those structures, at 510 eV. DD-PBE0 has 1/ε∞ = 0.244 of exact exchange, by the film's calculated ε∞, and HISS is a double range-separated hybrid. An even number of electrons was relaxed without spin, and then tested for a lower magnetic state in r²SCAN, but in the hybrids only at a peroxide's saddles with a narrow gap. \"HSE06, relaxed\" is no single point, but has each structure converged again in HSE06. At each charge DFT relaxed starting structures about the site. Where a first round of those gave a form of the wanted sort, with an even number of electrons, a learned potential proposed more. The lowest form of that sort was taken, which needn't be the lowest in the cell. Where hops were searched, it then settled, step by step, into any lower minimum that it reaches with its charge kept, either over less than 0.2 eV or, if that minimum is no hop away, by a way no higher than its lowest hop. The film wasn't annealed about it. At −2 the added O is an oxide ion like the rest, and is taken to be the one that is left over when all O are matched to the perfect film's sites by the least movement. At 0 two O are bonded, as a peroxide. The first starts lay within about 3.5 Å of the chosen O, and were followed wherever they relaxed to. The charge −1, which has one hole within 4.2 Å of the added O, was searched from their forms. A single hole counts as trapped if two atoms have at least 0.45 of its spin in r²SCAN, by Hirshfeld's moments. r²SCAN tends to spread a hole, and to distort the film too little about it. It may find none where a hybrid would, and the hybrids' single points may bind one too weakly. That, or a missed form, would make the correlation energy U too low. So a hole was also relaxed in HSE06 directly, with the metals pushed back from one O near the defect, and the spin set there. It began from r²SCAN's lowest minimum, or from the form with no hole, and r²SCAN's starts may include its result. In \"HSE06, relaxed\", levels and comparisons between sites take the lower of the two forms, unless that hole went over 4.2 Å away. Where it's over 0.1 eV the lower, those comparisons leave out the other methods' values that involve this charge, as a film's means always do. They leave out those values in every method where HSE06's hole didn't stay at the defect, and r²SCAN's lies over 0.2 eV above one that spread or went elsewhere. A hop moves the defect by over 1.5 Å, or changes which anions are bonded to each other. It keeps its charge all the way, and in r²SCAN has a barrier back of at least 0.15 eV. Ways on which the charge leaves for a band weren't aimed at, and don't count. An oxide ion often moves by pushing on the next, so any O within 3 Å of it may make that move. But where the spare's own place moves no more than 1.5 Å, it's called a rearrangement, and isn't ranked among the ion's hops. A peroxide's paths were searched without spin, so a lower one on which its two holes part would be missed. A hop's barrier is r²SCAN's highest saddle over the start, with no zero-point energy or correction for images. Where it has several, those within 0.1 eV of that one were tested too, and some lower ones, as where its prefactor is large. So was every saddle at which a peroxide's bond is over 1.6 Å long, or shared with a third O, as the hybrids raise those. Its rate adds the waiting time over any of them that lengthens the wait by a quarter or more in some method. An untested one may still be the slowest. A rate is along that one way, and counts no time in any minimum but the start. A hop's end may fall further. A single hop may be undone, so these aren't the activation energies of diffusion. Climbing-image nudged elastic bands (NEBs) ran towards the likeliest neighbouring minima. A saddle was sought at each hump, and any that converged was relaxed down both sides, until saddles, or NEBs with no hump, joined the two ends, or a few rounds had run. The lowest hops found are given, with each sort of end in turn. Rates are from harmonic transition-state theory with quantum modes and no thermal expansion, times Skodje and Truhlar's tunnelling factor for a parabolic barrier. A prefactor is one saddle's rate divided by exp(−barrier/kT), so it includes the zero-point energy, which the barrier leaves out. Every method's rate has r²SCAN's prefactor, in which any other mode within 15 cm⁻¹ of zero counts as 15. The modes are the whole cell's, at the lower cutoff. Structures and charges are r²SCAN's. A way that was still unjoined after a few rounds of NEBs was dropped, unless those put it under every joined hop, in which case more were run. In, Ga and Zn count as bonded to O, F or N within 2.65, 2.35 and 2.5 Å, and to Cl within 0.35 more. Two anions are bonded within 2.1 Å, or 2.3 with Cl. A metal's count of O leaves out an added O₂. Its bond to O is broken or made if it passes that length by 0.15 Å on both sides.", "film's_making": "The film is modelled by 7 cubic, periodic and stoichiometric cells of 174 atoms, with no surface and no hydrogen of their own. A learned potential cooled each from a melt, at 30 K/ps from 1,900 to 700 K, at no pressure. Most compositions were cooled more slowly, but those like this one then tend to crystallise. 1 more of this film's cells was dropped for beginning to crystallise. r²SCAN relaxed the cells to zero pressure, though a cube keeps a shear stress of about 1 GPa, and aged them: it put a vacancy (neutral, and +2) or a proton at each O, or a hydride beside each metal atom, relaxed, undid that and relaxed again, and kept any form that was over 0.04 eV lower with no O–O or metal–metal bond. A wider search can still find lower ones. A sputtered or ALD film isn't made so, and its structure may differ.", "known_errors": "At 14 sites of seven such defects in two compositions, r²SCAN's search was repeated with about twice the starts and paths. Two, of F and Cl in an O's place, found lower starts and hadn't ended. Of the others' 14 lowest barriers, eight stayed within 0.05 eV, and six fell, by 3 to 23%, so a lower hop is often missed. Converged again in cells four times as large, in r²SCAN at the lower cutoff, 13 barriers moved by 0.06 eV (root mean square; 4% of their mean), and one of them by about 20%. Another, which moves 26 atoms, didn't converge there. At the same structures, 94 r²SCAN barriers, none of them O₂'s, differed in VASP by 0.05 eV (root mean square; 4% of their mean), and the oxide ion's by 9%. Against the RPA at the same structures, 131 barriers of F, Cl, N₂ and the oxide ion differed by 8% in r²SCAN, 4% in HSE06, 5% in DD-PBE0 and 14% in HISS (root mean squares, over their mean of 1.3 eV). But 31 of a peroxide were on average 5% under the RPA's in r²SCAN, and 28% over it in HSE06, 33% in DD-PBE0 and 55% in HISS. These defects' prefactors weren't tested, and nor was the harmonic approximation.", "lab_check": "We know of no measured barrier or rate that is surely this defect's, so these values are unchecked.", "cell": {"atoms": "In60 Zn12 O102", "side_Å": 13.26, "film's_density_g/cm³": 6.63}, "site": "cell 7, site 101, an O that was chosen at random, apart from its cell's others", "charges": [{"charge": "−2", "start": {"it_is": "an oxide ion", "its_anions": [{"atom": "O", "its_metals_(and_how_many_O_each_has)": "In at 2.12 Å (5 O), In at 2.15 Å (6 O), In at 2.21 Å (6 O), Zn at 2.46 Å (5 O), In at 2.48 Å (6 O)", "Bader_charge_e": -1.29}]}, "other_charges'_lowest_forms,_with_electrons_at_the_conduction_edge": {"0": {"away_Å": 7.2, "over_this_start,_with_that_move_but_no_barrier_eV": {"r²SCAN": 0.43, "HSE06": 0.76, "DD-PBE0": 1.32, "HISS": 1.8, "HSE06, relaxed": 0.82}}, "−1": {"away_Å": 0.2, "over_this_start,_with_that_move_but_no_barrier_eV": {"r²SCAN": 0.48, "HSE06": 0.87, "DD-PBE0": 1.15, "HISS": 1.47, "HSE06, relaxed": 0.9}}}, "search": "64 relaxations at neighbouring places, 40 NEBs and 41 saddles, some of which may be the same", "hops": [{"hop": "the spare oxide ion moves on", "the_spare's_place_moves,_whichever_O_takes_it,_by_Å": 6.28, "saddles_on_the_way": 3, "film's_change": {"furthest_move": "O by 1.74 Å", "move_over_0.5_Å": "8 O, 2 In and 2 Zn", "bonds_broken": "5 In–O and 3 Zn–O", "bonds_made": "6 In–O and 3 Zn–O"}, "saddle": {"its_unstable_mode_moves_most": "O", "moving_O's_metals": "In at 2.00 Å (5 O), In at 2.11 Å (6 O), Zn at 2.15 Å (5 O), In at 2.54 Å (6 O)", "atoms_within_3.5_Å_of_the_moving_O_xyz": "O 0.00 0.00 0.00; In 1.93 -0.33 -0.38; In -1.60 1.22 -0.62; Zn -1.43 -1.60 -0.06; In 0.83 1.78 1.61; O -2.39 -0.39 1.11; O -2.16 -0.53 -1.71; O 2.02 1.99 -0.17; O -0.88 2.62 0.75; O -0.31 -2.79 1.00; O 2.41 -1.51 1.37; O -0.18 0.76 3.10; O 2.63 0.21 -2.28; O 2.31 -2.31 -1.23", "imaginary_wavenumber_cm⁻¹": 48}, "end": {"it_is": "an oxide ion", "its_anions": [{"atom": "O", "its_metals_(and_how_many_O_each_has)": "Zn at 1.98 Å (4 O), In at 2.25 Å (5 O), In at 2.28 Å (6 O), In at 2.38 Å (6 O)", "Bader_charge_e": -1.29}]}, "end_over_the_start_eV": {"r²SCAN": 0.77, "HSE06": 0.69, "DD-PBE0": 0.7, "HISS": 0.66}, "barrier_eV": {"r²SCAN": 0.98, "HSE06": 0.91, "DD-PBE0": 0.92, "HISS": 0.89}, "barrier's_range_across_methods": {"eV": 0.08, "percent_of_their_mean": 9}, "zero-point_change_eV": 0.0, "rates": {"100 °C": {"prefactor_THz": 2.9, "log10_of_the_rate_per_second": {"r²SCAN": -0.7, "HSE06": 0.1, "DD-PBE0": 0.0, "HISS": 0.4}, "range_in_decades": 1.1}, "250 °C": {"prefactor_THz": 3.2, "log10_of_the_rate_per_second": {"r²SCAN": 3.1, "HSE06": 3.7, "DD-PBE0": 3.6, "HISS": 3.9}, "range_in_decades": 0.8}, "400 °C": {"prefactor_THz": 3.4, "log10_of_the_rate_per_second": {"r²SCAN": 5.2, "HSE06": 5.7, "DD-PBE0": 5.6, "HISS": 5.8}, "range_in_decades": 0.6}}, "notes": ["At the saddle, a run in relaxed HSE06 failed.", "At the end, relaxing in HSE06 led to another structure, with a move of 0.6 Å, so that has no value."]}, {"hop": "the spare oxide ion moves on", "the_spare's_place_moves,_whichever_O_takes_it,_by_Å": 4.95, "saddles_on_the_way": 2, "film's_change": {"furthest_move": "O by 2.66 Å", "move_over_0.5_Å": "6 O and 2 In", "bonds_broken": "10 In–O", "bonds_made": "11 In–O and 1 Zn–O"}, "saddle": {"its_unstable_mode_moves_most": "O", "moving_O's_metals": "In at 2.05 Å (6 O), In at 2.05 Å (6 O), In at 2.12 Å (6 O)", "atoms_within_3.5_Å_of_the_moving_O_xyz": "O 0.00 0.00 0.00; In 0.29 -1.88 0.76; In 0.56 1.10 -1.64; In -1.52 1.10 0.98; O -1.18 -0.83 2.20; O -2.70 0.29 -0.57; O 2.13 1.78 -0.52; O -0.79 2.71 -0.36; O 1.76 -0.70 -2.25; O 2.39 -1.66 0.55; O -0.11 -2.74 -1.20; In 2.75 0.58 1.05; In -2.11 -1.68 -1.40; O 1.61 0.01 2.83", "imaginary_wavenumber_cm⁻¹": 91}, "end": {"it_is": "an oxide ion", "its_anions": [{"atom": "O", "its_metals_(and_how_many_O_each_has)": "In at 2.05 Å (6 O), In at 2.08 Å (6 O), In at 2.21 Å (6 O), In at 2.27 Å (6 O)", "Bader_charge_e": -1.28}]}, "end_over_the_start_eV": {"r²SCAN": 0.28, "HSE06": 0.3, "DD-PBE0": 0.3, "HISS": 0.3, "HSE06, relaxed": 0.32}, "barrier_eV": {"r²SCAN": 0.98, "HSE06": 1.09, "DD-PBE0": 1.09, "HISS": 1.28, "HSE06, relaxed": 1.12}, "barrier's_range_across_methods": {"eV": 0.29, "percent_of_their_mean": 26}, "zero-point_change_eV": -0.06, "other_saddles_that_slow_it": [{"over_r²SCAN's_highest_eV": {"r²SCAN": -0.03, "HSE06": 0.0, "DD-PBE0": 0.0, "HISS": 0.06}, "imaginary_wavenumber_cm⁻¹": 79, "zero-point_change_eV": -0.07, "prefactor_THz": {"100 °C": 260.0, "250 °C": 200.0, "400 °C": 180.0}}], "rates": {"100 °C": {"prefactor_THz": 210.0, "log10_of_the_rate_per_second": {"r²SCAN": 0.9, "HSE06": -0.7, "DD-PBE0": -0.6, "HISS": -3.7, "HSE06, relaxed": -1.1}, "range_in_decades": 4.6}, "250 °C": {"prefactor_THz": 180.0, "log10_of_the_rate_per_second": {"r²SCAN": 4.6, "HSE06": 3.4, "DD-PBE0": 3.5, "HISS": 1.3, "HSE06, relaxed": 3.2}, "range_in_decades": 3.3}, "400 °C": {"prefactor_THz": 160.0, "log10_of_the_rate_per_second": {"r²SCAN": 6.7, "HSE06": 5.7, "DD-PBE0": 5.8, "HISS": 4.1, "HSE06, relaxed": 5.5}, "range_in_decades": 2.6}}, "notes": ["Its rates count the other saddle given too, while the barrier and the prefactor beside them are those of r²SCAN's highest alone. A height over it is from single points at both saddles, as the search left them, with spin tested only at a narrow gap. Relaxed HSE06 takes HSE06's."]}], "barriers_of_the_other_hops_that_were_found,_in_r²SCAN_at_the_lower_cutoff_eV": [0.98, 1.02, 1.18, 1.65], "notes": ["While its hops were searched, it settled 0.13 eV under the first search's lowest form, in r²SCAN, and they start from there.", "In r²SCAN and HSE06, another charge's lowest form lies under the top of every hop that was found, so it may sooner change its charge. Doing so in place may take more."]}, {"charge": "0", "start": {"it_is": "a peroxide ion", "bonds": ["O–O at 1.484 Å"], "its_anions": [{"atom": "O", "its_metals_(and_how_many_O_each_has)": "In at 2.13 Å (5 O), In at 2.21 Å (6 O)", "Bader_charge_e": -0.7}, {"atom": "O", "its_metals_(and_how_many_O_each_has)": "In at 2.14 Å (6 O), In at 2.33 Å (6 O), In at 2.63 Å (6 O)", "Bader_charge_e": -0.7}]}, "other_charges'_lowest_forms,_with_electrons_at_the_conduction_edge": {"−1": {"away_Å": 7.3, "over_this_start,_with_that_move_but_no_barrier_eV": {"r²SCAN": 0.05, "HSE06": 0.1, "DD-PBE0": -0.18, "HISS": -0.32, "HSE06, relaxed": 0.07}}, "−2": {"away_Å": 7.2, "over_this_start,_with_that_move_but_no_barrier_eV": {"r²SCAN": -0.43, "HSE06": -0.76, "DD-PBE0": -1.32, "HISS": -1.8, "HSE06, relaxed": -0.82}}}, "search": "36 relaxations at neighbouring places, 23 NEBs and 28 saddles, some of which may be the same", "hops": [{"hop": "the O–O bond passes to another pair of O", "saddles_on_the_way": 2, "film's_change": {"furthest_move": "O by 1.89 Å", "move_over_0.5_Å": "4 O", "bonds_broken": "4 In–O and 1 Zn–O", "bonds_made": "5 In–O and 1 Zn–O"}, "saddle": {"its_unstable_mode_moves_most": "O", "bonds": ["O–O at 1.992 Å", "O–O at 2.077 Å"], "its_anions": [{"atom": "O", "its_metals_(and_how_many_O_each_has)": "In at 2.23 Å (6 O), In at 2.24 Å (5 O), In at 2.42 Å (5 O), In at 2.53 Å (5 O)", "Bader_charge_e": -1.0}, {"atom": "O", "its_metals_(and_how_many_O_each_has)": "In at 2.07 Å (5 O), In at 2.22 Å (6 O)", "Bader_charge_e": -0.71}, {"atom": "O", "its_metals_(and_how_many_O_each_has)": "In at 2.07 Å (5 O), In at 2.24 Å (6 O), In at 2.32 Å (6 O)", "Bader_charge_e": -1.06}], "moving_O's_metals": "In at 2.07 Å (5 O), In at 2.22 Å (6 O)", "atoms_within_3.5_Å_of_the_moving_O_xyz": "O 0.00 0.00 0.00; O 1.60 0.89 -0.78; In -0.26 2.03 -0.27; O -1.80 0.02 1.04; In 0.08 -0.32 2.19; In 2.36 -1.19 -0.54; O 1.20 1.61 2.14; O 1.02 -2.76 -1.12; In -2.71 -1.69 0.31; O -2.10 2.18 -1.23; O 1.93 -2.16 1.54; O -0.54 -2.32 2.41; O -0.01 -0.23 -3.47", "imaginary_wavenumber_cm⁻¹": 327}, "end": {"it_is": "a peroxide ion", "bonds": ["O–O at 1.521 Å"], "its_anions": [{"atom": "O", "its_metals_(and_how_many_O_each_has)": "In at 2.24 Å (7 O), In at 2.26 Å (5 O), In at 2.58 Å (5 O)", "Bader_charge_e": -0.74}, {"atom": "O", "its_metals_(and_how_many_O_each_has)": "In at 2.13 Å (6 O), In at 2.20 Å (7 O)", "Bader_charge_e": -0.71}]}, "end_over_the_start_eV": {"r²SCAN": 0.33, "HSE06": 0.33, "DD-PBE0": 0.34, "HISS": 0.35, "HSE06, relaxed": 0.3}, "barrier_eV": {"r²SCAN": 1.32, "HSE06": 1.71, "DD-PBE0": 1.72, "HISS": 1.99, "HSE06, relaxed": 1.74}, "barrier's_range_across_methods": {"eV": 0.67, "percent_of_their_mean": 40}, "zero-point_change_eV": -0.05, "rates": {"100 °C": {"prefactor_THz": 25.0, "log10_of_the_rate_per_second": {"r²SCAN": -4.4, "HSE06": -9.7, "DD-PBE0": -9.8, "HISS": -13.5, "HSE06, relaxed": -10.1}, "range_in_decades": 9.1}, "250 °C": {"prefactor_THz": 20.0, "log10_of_the_rate_per_second": {"r²SCAN": 0.6, "HSE06": -3.2, "DD-PBE0": -3.2, "HISS": -5.9, "HSE06, relaxed": -3.4}, "range_in_decades": 6.5}, "400 °C": {"prefactor_THz": 18.0, "log10_of_the_rate_per_second": {"r²SCAN": 3.4, "HSE06": 0.5, "DD-PBE0": 0.4, "HISS": -1.6, "HSE06, relaxed": 0.3}, "range_in_decades": 5.0}}, "notes": ["At the saddle, in HSE06, DD-PBE0 and HISS, it's at least partly spin-polarised, though the structure was found without spin."]}], "barriers_of_the_other_hops_that_were_found,_in_r²SCAN_at_the_lower_cutoff_eV": [1.72, 1.85, 1.92], "notes": ["In r²SCAN, HSE06, DD-PBE0, HISS and relaxed HSE06, another charge's lowest form lies under the top of every hop that was found, so it may sooner change its charge in a film that has free electrons. Doing so in place may take more."]}], "note_on_the_runs": "A run of rough relaxations has up to four, with the time of all and the steps of the longest.", "run_times": ["rough r²SCAN relaxations of a search, in our DFT code, 27 runs (175 atoms): 225 to 1,655 s each on 4 vCPUs (AMD EPYC, Intel Xeon).", "rough r²SCAN bands, with their saddles and descents, in our DFT code, 63 runs (175 atoms): 226 to 5,127 s each on 4 vCPUs (AMD EPYC, Intel Xeon).", "r²SCAN saddle search and single point, in our DFT code, 3 runs (175 atoms): 418 to 802 s each on 8 vCPUs (Intel Xeon).", "single points in HSE06, DD-PBE0, HISS, with the search for lower states, in our DFT code, 6 runs (175 atoms): 39 to 220 s each on one H100.", "r²SCAN relaxation and single point, in our DFT code, 3 runs (175 atoms): 204 to 415 s each on 8 vCPUs (AMD EPYC, Intel Xeon).", "HSE06 relaxation and single point, in our DFT code, 3 runs (175 atoms): 24 to 31 s each on one H100.", "the whole cell's rough r²SCAN force constants, by finite differences, in our DFT code, 6 runs (175 atoms): 188 to 249 s each on one H100.", "HSE06 saddle search and single point, in our DFT code, 2 runs (175 atoms): 35 to 38 s each on one H100.", "single points in r²SCAN, HSE06, DD-PBE0, HISS, with the search for lower states, in our DFT code, 2 runs (175 atoms): 41 s each on one H100."]}